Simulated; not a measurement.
{"series": "Wet etching by F⁻, with 3 further water molecules: Si–GeH₃, with GeH₃ or OSiH₃ on the centre", "what_changes": "the number of OSiH₃ groups on the centre", "about": "These values are gathered from the members' own records, and the series may have further members that aren't given here. A pair of members is compared in the methods that have both. The methods disagree on it if two put it in opposite orders, each by more than any stated margin, and it's otherwise too close to tell if one is within that margin. Signs are counted likewise. A percentage is null where the mean size is within the margin. Agreement between methods doesn't show that they're right.", "quantities": [{"quantity": "the free-energy barrier at 25 °C, in kJ/mol, as the largest rise from the separate reactants, their complex or an intermediate", "methods_and_checks": ["Each cluster is a free molecule, whose name gives the bond that breaks after a dash, or as atoms 1 and 2 of its SMILES, and one step's rate isn't a film's etch rate. The functionals' values are def2-TZVPD single points by PySCF 2.15.1, in SMD water unless another continuum is named, on B3LYP-D4's structures, which a learned potential proposed, and with B3LYP-D4's vibrations. Any CCSD(T) is Psi4 1.11's DLPNO, with MP2's correction to the basis limit and ωB97M-V's solvation. The separate reactants are the cluster alone, and the etchant with its waters, each at 1 mol/L but for water, which is pure. Every method's barrier is along the path whose top is the lowest found by ωB97M-V, though it may start from a minimum beside that path, and every method's highest free energy is on that same path, which needn't be the lowest by the other methods. These calculations missed their check against measurements. ωB97M-V's barriers are 13 kJ/mol (17%) off on average for molecules in water, and order 49 of 53 clearly different pairs rightly, but its differences are about as far off as the measured ones are large. Against films' etch rates it's 27 kJ/mol (30%) off for Si, Ge and their compounds, and 44 (54%) too low for metals' oxides. It orders only 24 of 35 clear pairs of films rightly, and wrongly makes nitride faster than silica in dilute HF, and Ge slower than Si in H₂O₂."], "members": [{"member": "Si(GeH₃)₃–GeH₃", "note": "Associative.", "ωB97M-V": 104.7, "PBE0-D3(BJ)": 119.5, "r²SCAN-D4": 102.4, "LC-ωPBE-D3(BJ)": 125.3, "ωB97M-V in C-PCM": 93.9}, {"member": "Si(OSiH₃)(GeH₃)₂–GeH₃", "note": "Associative.", "ωB97M-V": 64.5, "PBE0-D3(BJ)": 73.9, "r²SCAN-D4": 64.9, "LC-ωPBE-D3(BJ)": 81.0, "ωB97M-V in C-PCM": 59.0}, {"member": "Si(OSiH₃)₂(GeH₃)–GeH₃", "note": "Associative.", "ωB97M-V": 37.5, "PBE0-D3(BJ)": 51.7, "r²SCAN-D4": 39.1, "LC-ωPBE-D3(BJ)": 66.6, "ωB97M-V in C-PCM": 31.1}, {"member": "Si(OSiH₃)₃–GeH₃", "note": "Associative. Its record lists a doubt.", "ωB97M-V": 42.7, "PBE0-D3(BJ)": 53.3, "r²SCAN-D4": 42.6, "LC-ωPBE-D3(BJ)": 69.8, "ωB97M-V in C-PCM": 50.9}], "agreement": {"margin": 4.0, "all methods": {"on_each_member's_sign": {"agree": 4, "disagree": 0}, "on_each_pair's_order": {"agree": 5, "disagree": 0, "too_close_to_tell": 1}}, "PBE0-D3(BJ) against ωB97M-V": {"on_each_member's_sign": {"agree": 4, "disagree": 0}, "on_each_pair's_order": {"agree": 5, "disagree": 0, "too_close_to_tell": 1}, "mean_difference": 12.2, "mean_absolute_difference_as_percent_of_the_mean_size": 19.6, "mean_absolute_difference_in_changes_between_members_as_percent_of_their_mean_size": 8.9}, "r²SCAN-D4 against ωB97M-V": {"on_each_member's_sign": {"agree": 4, "disagree": 0}, "on_each_pair's_order": {"agree": 5, "disagree": 0, "too_close_to_tell": 1}, "mean_difference": -0.1, "mean_absolute_difference_as_percent_of_the_mean_size": 1.8, "mean_absolute_difference_in_changes_between_members_as_percent_of_their_mean_size": 5.5}, "LC-ωPBE-D3(BJ) against ωB97M-V": {"on_each_member's_sign": {"agree": 4, "disagree": 0}, "on_each_pair's_order": {"agree": 5, "disagree": 0, "too_close_to_tell": 1}, "mean_difference": 23.3, "mean_absolute_difference_as_percent_of_the_mean_size": 37.4, "mean_absolute_difference_in_changes_between_members_as_percent_of_their_mean_size": 19.8}, "ωB97M-V in C-PCM against ωB97M-V": {"on_each_member's_sign": {"agree": 4, "disagree": 0}, "on_each_pair's_order": {"agree": 6, "disagree": 0}, "mean_difference": -3.62, "mean_absolute_difference_as_percent_of_the_mean_size": 12.4, "mean_absolute_difference_in_changes_between_members_as_percent_of_their_mean_size": 25.9}}}, {"quantity": "the path's highest free energy above the separate reactants at 25 °C, in kJ/mol", "methods_and_checks": ["Each cluster is a free molecule, whose name gives the bond that breaks after a dash, or as atoms 1 and 2 of its SMILES, and one step's rate isn't a film's etch rate. The functionals' values are def2-TZVPD single points by PySCF 2.15.1, in SMD water unless another continuum is named, on B3LYP-D4's structures, which a learned potential proposed, and with B3LYP-D4's vibrations. Any CCSD(T) is Psi4 1.11's DLPNO, with MP2's correction to the basis limit and ωB97M-V's solvation. The separate reactants are the cluster alone, and the etchant with its waters, each at 1 mol/L but for water, which is pure. Every method's barrier is along the path whose top is the lowest found by ωB97M-V, though it may start from a minimum beside that path, and every method's highest free energy is on that same path, which needn't be the lowest by the other methods. These calculations missed their check against measurements. ωB97M-V's barriers are 13 kJ/mol (17%) off on average for molecules in water, and order 49 of 53 clearly different pairs rightly, but its differences are about as far off as the measured ones are large. Against films' etch rates it's 27 kJ/mol (30%) off for Si, Ge and their compounds, and 44 (54%) too low for metals' oxides. It orders only 24 of 35 clear pairs of films rightly, and wrongly makes nitride faster than silica in dilute HF, and Ge slower than Si in H₂O₂."], "members": [{"member": "Si(GeH₃)₃–GeH₃", "ωB97M-V": 104.7, "PBE0-D3(BJ)": 119.5, "r²SCAN-D4": 102.4, "LC-ωPBE-D3(BJ)": 125.3, "ωB97M-V in C-PCM": 93.9}, {"member": "Si(OSiH₃)(GeH₃)₂–GeH₃", "ωB97M-V": 64.5, "PBE0-D3(BJ)": 73.9, "r²SCAN-D4": 64.9, "LC-ωPBE-D3(BJ)": 81.0, "ωB97M-V in C-PCM": 59.0}, {"member": "Si(OSiH₃)₂(GeH₃)–GeH₃", "ωB97M-V": 37.5, "PBE0-D3(BJ)": 51.7, "r²SCAN-D4": 39.1, "LC-ωPBE-D3(BJ)": 66.6, "ωB97M-V in C-PCM": 31.1}, {"member": "Si(OSiH₃)₃–GeH₃", "ωB97M-V": 42.7, "PBE0-D3(BJ)": 53.3, "r²SCAN-D4": 42.6, "LC-ωPBE-D3(BJ)": 69.8, "ωB97M-V in C-PCM": 50.9}], "agreement": {"margin": 4.0, "all methods": {"on_each_member's_sign": {"agree": 4, "disagree": 0}, "on_each_pair's_order": {"agree": 5, "disagree": 0, "too_close_to_tell": 1}}, "PBE0-D3(BJ) against ωB97M-V": {"on_each_member's_sign": {"agree": 4, "disagree": 0}, "on_each_pair's_order": {"agree": 5, "disagree": 0, "too_close_to_tell": 1}, "mean_difference": 12.2, "mean_absolute_difference_as_percent_of_the_mean_size": 19.6, "mean_absolute_difference_in_changes_between_members_as_percent_of_their_mean_size": 8.9}, "r²SCAN-D4 against ωB97M-V": {"on_each_member's_sign": {"agree": 4, "disagree": 0}, "on_each_pair's_order": {"agree": 5, "disagree": 0, "too_close_to_tell": 1}, "mean_difference": -0.1, "mean_absolute_difference_as_percent_of_the_mean_size": 1.8, "mean_absolute_difference_in_changes_between_members_as_percent_of_their_mean_size": 5.5}, "LC-ωPBE-D3(BJ) against ωB97M-V": {"on_each_member's_sign": {"agree": 4, "disagree": 0}, "on_each_pair's_order": {"agree": 5, "disagree": 0, "too_close_to_tell": 1}, "mean_difference": 23.3, "mean_absolute_difference_as_percent_of_the_mean_size": 37.4, "mean_absolute_difference_in_changes_between_members_as_percent_of_their_mean_size": 19.8}, "ωB97M-V in C-PCM against ωB97M-V": {"on_each_member's_sign": {"agree": 4, "disagree": 0}, "on_each_pair's_order": {"agree": 6, "disagree": 0}, "mean_difference": -3.62, "mean_absolute_difference_as_percent_of_the_mean_size": 12.4, "mean_absolute_difference_in_changes_between_members_as_percent_of_their_mean_size": 25.9}}}]}